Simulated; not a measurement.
{"formula": "La4As3Se", "space_group": "P2/c", "property": "plasma frequency and Fermi velocity", "method": {"name": "r²SCAN+rVV10", "program": "The DFT code and BoltzTraP2 26.3.1", "known_error": "In our tests on 28 metals, its plasma frequencies missed the measured ones by 13% in the median and were mostly too high, most of all in the magnets Fe and FeSn, at 1.7 and 2.6 times the measured."}, "notes": ["BoltzTraP2 interpolated the bands from 982 irreducible k-points. The sums over the Fermi surface are at 300 K, without spin–orbit coupling. The plasma frequency is Drude's, unscreened. All electrons are taken to have one mean free path λ, which isn't calculated. Correlations that make electrons heavier are left out."], "values": {"plasma_frequency_eV": 3.29, "rms_fermi_velocity_1e5_m_per_s": 6.76, "resistivity_times_mean_free_path_1e-16_ohm_m2": 31.0, "lowest_plasma_frequency_eV": 3.22, "highest_plasma_frequency_eV": 3.39, "resistivity_times_mean_free_path_along_best_axis_1e-16_ohm_m2": 29.7, "resistivity_times_mean_free_path_along_worst_axis_1e-16_ohm_m2": 32.2}, "structure": {"cell": {"a": 7.529, "b": 8.702, "c": 7.536, "beta": 109.46}, "sites": [["La", "4g", 0.2438, 0.1286, 0.0007], ["La", "4g", 0.248, 0.3784, 0.497], ["As", "2e", 0, 0.1237, 0.25], ["As", "2e", 0, 0.6264, 0.25], ["As", "2f", 0.5, 0.3735, 0.25], ["Se", "2f", 0.5, 0.8761, 0.25]], "relaxed_in": "r²SCAN+rVV10", "starting_structure": "a guess, made by putting other elements into another crystal's structure, and relaxing or resizing it with learned potentials"}, "ground_state": {"method": "r²SCAN+rVV10", "program": "dft", "energy_above_hull_meV_per_atom": 0, "magnetic_order": "none"}, "notes_on_the_results": {"notes": ["The plasma frequency is 3.39 eV along [101], 3.27 along b and 3.22 along [10−1], with a root mean square of 3.29. On their own k-mesh, these sums have 0.26 states per eV and atom at the Fermi level.", "The resistivity times λ is 29.7 × 10⁻¹⁶ Ω m² along [101], 31.3 along b and 32.2 along [10−1], with a harmonic mean of 31.0."]}, "run_times": {"this_property": ["r²SCAN+rVV10 single point with band energies, 7 runs (16 atoms, 120 k-points): from 24 s (bands at 55 k-points) to 3.1 min (bands at 982 k-points) on 16 vCPUs, summing to 7.5 min.", "BoltzTraP2, band interpolation and Boltzmann transport, 4 runs (16 atoms): from 2 s (4 bands, 55 irreducible k-points) to 6 s (5 bands, 982 irreducible k-points) on 4 vCPUs (Intel Xeon), summing to 14 s.", "Together these used 2.0 vCPU-hours."]}}